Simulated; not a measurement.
{"step": "Al(C2H5)* + H* → Al* + C2H6*", "face": "γ-TiAl(110)", "method": "r²SCAN+rVV10 single points in two plane-wave PAW programs, our DFT code and VASP 6.6.1 (at 600 eV, mostly on its GW or hard potentials, with real-space projectors and from a rough start in RPBE), on a saddle and the minima on its two sides, as rev-vdW-DF2 made them from a learned potential's path. They share the slab of 84 atoms, the k-mesh and the smearing. Both values are without spin, so that they can be compared. rev-vdW-DF2 found no moment at the saddle, though r²SCAN may have a lower, magnetic state. The minima needn't be the lowest states of the reactants and products, and a star marks what is adsorbed. This tests the programs, and says nothing of the functional's own error.", "bonded": {"before": "Al to 4 Al and 1 Ti; H to 1 Al", "top": "Al to 4 Al and 2 Ti", "after": "Al to 4 Al and 1 Ti"}, "top_above_the_minimum_before_it_eV": {"our DFT code": 1.633, "VASP": 1.632, "difference": "0.001 eV, 0.1% of their mean size"}, "top_above_the_minimum_after_it_eV": {"our DFT code": 1.153, "VASP": 1.142, "difference": "0.011 eV, 1.0% of their mean size"}, "run_times": ["r²SCAN+rVV10 single point on a slab in our DFT code, with a search for lower electronic states, 3 runs (93 atoms): 137 to 183 s each on 16 vCPUs (AMD EPYC)."]}